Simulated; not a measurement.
{"material": "Fm-3m CsF(100) on I-42d MgGeP₂(001)", "family": "junctions of semiconductors and insulators", "design": {"substrate": "MgGeP2", "film": "CsF", "fit": 1}, "method": "One abrupt interface between two stoichiometric slabs in vacuum, at 0 K, with the film strained to the substrate. Indices are on the axes of each space group's standard setting. Each crystal was relaxed beforehand in r²SCAN+rVV10 in VASP. The learned potential PET-MAD ranked its faces and endings, and with D3 chose the arrangement, and but for magnetic metals and some other magnets set the film's thinning and inner displacements and each slab's far face, which DFT holds as they are. r²SCAN+rVV10 in our DFT code (PAW, 480 eV, dipole correction) relaxed up to 6 Å on each side of the interface, and the same atoms of each slab alone, for up to three pairs of endings. The values are those of the pair with the highest work of separation less the cost of its two cuts, which is the potential's less what the bare slabs gain in DFT. Band edges are those of the unstrained bulk crystals in HSE06, plus any spin–orbit shift from r²SCAN in VASP, lined up by the atoms' potentials in each slab's middle, and followed to the interface along any field there.", "check_against_measurements": {"summary": "The valence offsets were compared with published measurements on 103 pairs, whatever face was measured, and the conduction offsets on 40, many of them derived from measured gaps. They were 0.91 and 0.93 eV off (root mean square). Half of the valence offsets were within 0.38 eV, but 19 missed by over 1 eV, and the worst by 3.9 eV. Sorted afterwards, those with a face that is said to be made neutral by a partly filled plane, or with a warning of a field, did no better than predicting no change, and those with a gap of over 6 eV were about 1.2 eV off. The work and the dipole are unchecked. About a fifth of the library was added after this comparison: most of its magnets, ordered alloys and semimetals, every crystal of over 24 atoms, and those with Pr, Nd or a noble gas.", "properties": {"valence offset": {"bar": "missed, with a mean error in a change of 0.92 eV, against a bar of 0.35 and 1.76 for predicting no change", "least_change_taken_as_resolved": "0.95 eV"}, "conduction offset": {"bar": "missed, with a mean error in a change of 0.70 eV, against a bar of 0.35 and 1.42 for predicting no change", "least_change_taken_as_resolved": "0.95 eV"}}}, "known_limit": "Our DFT code often warns that a k-mesh, which is shifted off Γ, lacks the crystal's symmetry. For 107 bulk crystals with that warning, the HSE06 gaps were within 0.1 eV of VASP's. Its effect on the slabs is untested.", "warnings": ["Nothing tests how far the two crystals would react in time, or whether this interface could be grown. Other faces, endings or oxygen contents can give very different values."], "caution": "Some of these results are doubtful; see the notes after them.", "substrate": {"formula": "MgGeP2", "space_group": "I-42d", "lattice_lengths_A": [5.746, 5.746, 10.588], "face": "(001)", "cells_in_the_ending": 1, "outer_planes_before_relaxing": "P, MgGe at 1.3 Å, P₂ at 2.6 Å (the cut goes through a plane of P₂, and leaves it partly filled, with P)", "on_the_relaxed_bare_face": "each element's outermost atom lies at a depth of 0.0 Å for P, 0.9 Å for Ge and 1.0 Å for Mg", "hse06_gap_eV": 2.09, "r2scan_rvv10_gap_without_spin_orbit_coupling_eV": 1.67, "spin_orbit_coupling_included": true, "bare_ionisation_energy_eV": 5.58, "bare_electron_affinity_eV": 3.5}, "film": {"formula": "CsF", "space_group": "Fm-3m", "lattice_lengths_A": [5.951, 5.951, 5.951], "face": "(100)", "cells_in_the_ending": 1, "outer_planes_before_relaxing": "CsF, CsF at 3.0 Å", "on_the_relaxed_bare_face": "each element's outermost atom lies at a depth of 0.0 Å for Cs and 0.2 Å for F", "note": "The lattice lengths are the unstrained crystal's, and the bare levels the strained film's.", "hse06_gap_eV": 7.35, "r2scan_rvv10_gap_without_spin_orbit_coupling_eV": 6.09, "spin_orbit_coupling_included": true, "bare_ionisation_energy_eV": 6.7, "bare_electron_affinity_eV": -0.64}, "fit": "2 cells of CsF(100) on 1 of MgGeP₂(001), with [010] along [100], in 33.0 Å² and 56 atoms; the film is strained by −3.4% and −3.4% in the plane and +1.8% along its normal", "values": {"valence_offset_eV": -4.23, "conduction_offset_eV": 1.03, "work_of_separation_J_per_m2": 0.75, "shortest_distance_across_A": 1.91, "interface_dipole_eV": -3.11, "alignment": "straddling (type I), with the lower conduction edge in MgGeP₂ and the higher valence edge in MgGeP₂"}, "standard_errors": {}, "definitions": {"valence_offset_eV": "The film's valence edge less the substrate's.", "conduction_offset_eV": "The film's conduction edge less the substrate's.", "work_of_separation_J_per_m2": "The energy to part the interface into two relaxed slabs, with the film still strained.", "shortest_distance_across_A": "The shortest distance between an atom of the substrate and one of the film.", "interface_dipole_eV": "How far joining raises the film's levels against the substrate's, from where a common vacuum level puts them."}, "search": ["the learned potential PET-MAD, with D3's dispersion, relaxed 32 placings, and has a work of separation of 0.23 J/m² for this one", "MgGeP₂ ends, before relaxing and in one cell of its face, in P, MgGe at 1.3 Å, P₂ at 2.6 Å (the cut goes through a plane of P₂, and leaves it partly filled, with P)", "CsF ends, before relaxing and in one cell of its face, in CsF, CsF at 3.0 Å"], "other_endings": [], "bonding": "shortest distance across 1.91 Å (F–Mg, the film's atom first); contacts within 1.17 times their covalent radii and 0.7 Å of both atoms' shortest: F–Mg 3.0 per nm² at 1.91 Å, Cs–P 9.1 per nm² at 3.40–3.88 Å, Cs–Ge 6.1 per nm² at 3.85–4.10 Å", "structure": {"cell_A": [[5.746, 0.0, 0.0], [0.0, 5.746, 0.0], [0.0, 0.0, 53.76]], "symbols": "P Mg Ge P P Mg Ge P P Mg Ge P P Mg Ge P P Mg Ge P P Mg Ge P P Mg Ge P Cs F Cs F Cs F Cs F Cs F Cs F Cs F Cs F Cs F Cs F Cs F Cs F Cs F Cs F", "substrate_atoms": 28, "positions_from_the_learned_potential_A": [[1.78, 5.03, 7.23], [2.58, 3.06, 8.52], [0.43, 5.41, 8.88], [1.27, 1.48, 10.02], [4.48, 4.21, 9.91], [2.94, 0.01, 11.26], [5.73, 2.87, 11.37], [4.31, 1.6, 12.67], [1.46, 4.16, 12.62], [0.0, 0.0, 13.97], [2.87, 2.87, 13.97], [4.14, 4.31, 15.3], [1.61, 1.44, 15.3], [0.0, 2.87, 16.62], [2.87, 0.0, 16.62], [1.44, 4.48, 17.94], [4.31, 1.26, 17.94], [2.87, 2.87, 19.27], [0.0, 0.0, 19.27], [1.32, 1.37, 20.65], [4.46, 4.33, 20.57], [2.93, 5.66, 22.08], [5.7, 2.85, 21.82], [4.18, 1.78, 23.21], [1.18, 4.14, 23.43], [0.42, 0.74, 24.31], [3.46, 3.69, 24.36], [1.42, 2.95, 25.27], [1.95, 5.32, 46.53], [1.94, 2.44, 46.38], [1.95, 2.45, 43.43], [1.95, 5.32, 43.54], [1.95, 5.31, 40.39], [1.95, 2.44, 40.39], [1.95, 2.44, 37.36], [1.95, 5.31, 37.36], [1.95, 5.31, 34.34], [1.95, 2.44, 34.34], [1.93, 2.44, 31.31], [1.97, 5.3, 31.32], [2.02, 5.3, 28.2], [1.94, 2.4, 28.45], [4.82, 2.44, 46.53], [4.82, 5.32, 46.38], [4.82, 5.32, 43.43], [4.82, 2.45, 43.54], [4.82, 2.44, 40.39], [4.82, 5.31, 40.39], [4.82, 5.31, 37.36], [4.82, 2.44, 37.36], [4.82, 2.44, 34.34], [4.82, 5.31, 34.34], [4.84, 5.37, 31.18], [4.79, 2.51, 31.22], [4.82, 2.55, 28.06], [4.91, 5.44, 28.17]], "relaxed_positions_A": [[1.78, 5.03, 7.23], [2.58, 3.06, 8.52], [0.43, 5.41, 8.88], [1.27, 1.48, 10.02], [4.48, 4.21, 9.91], [2.94, 0.01, 11.26], [5.73, 2.87, 11.37], [4.31, 1.6, 12.67], [1.46, 4.16, 12.62], [0.0, 0.0, 13.97], [2.87, 2.87, 13.97], [4.14, 4.31, 15.3], [1.61, 1.44, 15.3], [0.0, 2.87, 16.62], [2.87, 0.0, 16.62], [1.44, 4.48, 17.94], [4.31, 1.26, 17.94], [2.87, 2.87, 19.27], [0.0, 0.0, 19.27], [1.33, 1.37, 20.62], [4.46, 4.32, 20.58], [2.88, 5.67, 22.09], [5.75, 2.84, 21.83], [4.19, 1.78, 23.15], [1.14, 4.17, 23.47], [0.02, 0.52, 24.69], [3.47, 3.65, 24.34], [1.43, 2.86, 25.19], [2.15, 5.52, 46.34], [2.15, 2.65, 46.19], [2.15, 2.65, 43.24], [2.15, 5.53, 43.35], [2.15, 5.52, 40.2], [2.15, 2.64, 40.2], [2.15, 2.64, 37.17], [2.15, 5.52, 37.17], [2.15, 5.52, 34.15], [2.15, 2.64, 34.15], [2.2, 2.66, 31.16], [2.16, 5.53, 31.04], [2.48, 5.66, 27.47], [2.38, 2.73, 28.39], [5.02, 2.65, 46.34], [5.02, 5.52, 46.19], [5.03, 5.52, 43.24], [5.02, 2.65, 43.35], [5.02, 2.64, 40.2], [5.02, 5.52, 40.2], [5.02, 5.52, 37.17], [5.02, 2.64, 37.17], [5.02, 2.64, 34.15], [5.02, 5.52, 34.15], [5.04, 5.55, 31.15], [5.08, 2.68, 31.06], [5.22, 2.91, 27.97], [5.41, 6.02, 26.55]], "largest_force_eV_per_A": 0.074}, "notes_on_the_results": {"warnings": ["MgGeP₂'s bare levels, and so the dipole, are those of its partly filled plane, and may be far from a real surface's. So may the line-up, where the crystals hardly bond.", "The joined cell has rearranged, moving an atom of P in MgGeP₂ by 1.6 Å and an atom of F in CsF by 1.7 Å, and another search could end elsewhere.", "Alone, the slab of MgGeP₂ has rearranged, moving an atom of P by 1.6 Å, much as in the joined cell. Its bare levels are that slab's, and the work is measured against it."]}, "run_times": ["structure search with the learned potential PET-MAD and D3 (56 atoms): 111 s on 16 vCPUs (AMD EPYC).", "r²SCAN+rVV10 potentials and edges of a bulk crystal in our DFT code, 2 runs (2 to 8 atoms): 5 to 6 s each on 16 vCPUs (AMD EPYC).", "HSE06 band edges of a bulk crystal in our DFT code, 2 runs (2 to 8 atoms): 6 to 10 s each on 16 vCPUs (AMD EPYC).", "r²SCAN+rVV10 relaxation of a slab in our DFT code (56 atoms): 514 s on 16 vCPUs (Intel Xeon).", "r²SCAN+rVV10 single point of a slab in our DFT code, 3 runs (28 to 56 atoms): 16 to 57 s each on 16 vCPUs (AMD EPYC, Intel Xeon).", "r²SCAN+rVV10 relaxation of a slab in our DFT code, 2 runs (28 atoms): 37 to 61 s each on 16 vCPUs (Intel Xeon)."]}